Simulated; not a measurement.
{"series": "Adsorption of SiH4 on hexagonal La₂O₃(0001), beyond DFT", "what_changes": "how the surface is ended", "about": "These values are gathered from the members' own records, and the series may have further members that aren't given here. A pair of members is compared in the methods that have both. The methods disagree on it if two put it in opposite orders, each by more than any stated margin, and it's otherwise too close to tell if one is within that margin. Signs are counted likewise. A percentage is null where the mean size is within the margin. Agreement between methods doesn't show that they're right.", "quantities": [{"quantity": "adsorption energy, in eV", "methods_and_checks": ["Plane-wave PAW DFT, with one adsorbate in a periodic slab's cell. A learned potential proposed the poses, r²SCAN+rVV10 relaxed the best, and the other functionals took its lowest structure, which they relaxed again on metals and left as it was elsewhere, so another form may be lower in them. Each value is for the lowest structure found in which the adsorbate stays whole, counted from the clean slab and the free adsorbate, and is negative for binding. A member that reacted in every start, or in effect in its lowest structure, is missing. Reactions weren't searched for and no barrier was calculated, so a member with no remark on a lower product may be only metastable too. Members can also differ in their cell, as each one's coverage shows, and unlike surfaces in their slab's thickness and in how fully they're ended. The methods beyond DFT are single points on r²SCAN+rVV10's structures. The RPA takes the whole slab and PBEsol's orbitals, and rSE adds renormalised single excitations. A CCSD(T)-corrected value is RPA+rSE's on the slab, or failing that r²SCAN+rVV10's, plus CCSD(T)'s difference from it on a capped cluster."], "members": [{"member": "bare hexagonal La₂O₃(0001)", "note": "0.8 per nm²; Si bonded to the surface's O at 1.81 Å; in r²SCAN+rVV10 its class is unchecked against measurements; in RPA+rSE its class is unchecked against measurements", "RPA+rSE": -0.41, "RPA": -0.37, "r²SCAN+rVV10": -0.57, "rev-vdW-DF2": -0.35, "RPBE-D3": -0.16, "HSE06-D3": -0.8, "ωB97M-V": -0.56}, {"member": "hydroxylated hexagonal La₂O₃(0001), with 10.0 OH per nm²", "note": "0.8 per nm²; Si bonded to the surface's O at 1.94 Å; counted from a metastable form of the clean slab; in r²SCAN+rVV10 its class is unchecked against measurements; in RPA+rSE its class is unchecked against measurements; a value beyond DFT has a doubt", "RPA+rSE": -0.29, "RPA": -0.16, "r²SCAN+rVV10": -0.39, "rev-vdW-DF2": -0.25, "RPBE-D3": -0.23, "HSE06-D3": -0.56, "ωB97M-V": -0.38}], "agreement": {"margin": 0.05, "all methods": {"on_each_member's_sign": {"agree": 2, "disagree": 0}, "on_each_pair's_order": {"agree": 0, "disagree": 1}}, "RPA against RPA+rSE": {"on_each_member's_sign": {"agree": 2, "disagree": 0}, "on_each_pair's_order": {"agree": 1, "disagree": 0}, "mean_difference": 0.085, "mean_absolute_difference_as_percent_of_the_mean_size": 24.3, "mean_absolute_difference_in_changes_between_members_as_percent_of_their_mean_size": 75.0}, "r²SCAN+rVV10 against RPA+rSE": {"on_each_member's_sign": {"agree": 2, "disagree": 0}, "on_each_pair's_order": {"agree": 1, "disagree": 0}, "mean_difference": -0.13, "mean_absolute_difference_as_percent_of_the_mean_size": 37.1, "mean_absolute_difference_in_changes_between_members_as_percent_of_their_mean_size": 50.0}, "rev-vdW-DF2 against RPA+rSE": {"on_each_member's_sign": {"agree": 2, "disagree": 0}, "on_each_pair's_order": {"agree": 1, "disagree": 0}, "mean_difference": 0.05, "mean_absolute_difference_as_percent_of_the_mean_size": 14.3, "mean_absolute_difference_in_changes_between_members_as_percent_of_their_mean_size": 16.7}, "RPBE-D3 against RPA+rSE": {"on_each_member's_sign": {"agree": 2, "disagree": 0}, "on_each_pair's_order": {"agree": 0, "disagree": 1}, "mean_difference": 0.155, "mean_absolute_difference_as_percent_of_the_mean_size": 44.3, "mean_absolute_difference_in_changes_between_members_as_percent_of_their_mean_size": 158.3}, "HSE06-D3 against RPA+rSE": {"on_each_member's_sign": {"agree": 2, "disagree": 0}, "on_each_pair's_order": {"agree": 1, "disagree": 0}, "mean_difference": -0.33, "mean_absolute_difference_as_percent_of_the_mean_size": 94.3, "mean_absolute_difference_in_changes_between_members_as_percent_of_their_mean_size": 100.0}, "ωB97M-V against RPA+rSE": {"on_each_member's_sign": {"agree": 2, "disagree": 0}, "on_each_pair's_order": {"agree": 1, "disagree": 0}, "mean_difference": -0.12, "mean_absolute_difference_as_percent_of_the_mean_size": 34.3, "mean_absolute_difference_in_changes_between_members_as_percent_of_their_mean_size": 50.0}}}]}